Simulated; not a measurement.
{"formula": "TlVPS5", "space_group": "C2/m", "property": "orbital make-up of the electronic states", "method": {"name": "r²SCAN, with Löwdin's projections of the states", "program": "our DFT code", "known_error": "In our tests on 61 crystals, our DFT code and VASP agreed within 0.05 eV on a centre and 1 point on a share nine times in ten, but another choice of orbitals often changes a share by 10 to 60% of itself, and typically moves a centre by 0.1 eV, or by 0.3 for an early metal's d and 0.7 for a metal's p."}, "notes": ["Our DFT code projects the states on free atoms' orbitals, made orthogonal by Löwdin's method, and our own script averages over energy, so counts and shares are approximate.", "A shell's centre is the mean energy of the middle 80% of its filled states, over all its element's atoms, and its marks are the means around their 10% and 90% points. Its count includes its share of the bonds, so a formally empty shell has one too.", "Energies are from the valence-band top, and states are counted down to −17 eV. A shell may have gaps between its marks, so its centre is a mean and needn't be a level. Weight in a distant band can pull a mark far out, and the centre too.", "The shares of the highest filled and the lowest empty state are means over any states that are degenerate with them. Those within 0.3 eV can differ, since a flatter band nearby can outweigh that state.", "The rest of the states lies in shells that aren't named, such as most elements' outer s, or in no orbital, as between the atoms. Most metals' empty p shells aren't projected on, so their neighbours' counts and shares take in part of that weight.", "These states are calculated without spin–orbit coupling, which would split Tl 6p.", "The remaining notes are on the crystal's structure and ground state.", "r²SCAN can choose the wrong magnetic order, or give one to a crystal that really has none."], "caution": "The crystal's structure or ground state is in some doubt; see the notes after the results.", "values": {"filled_shells": {"Tl 6s": {"electrons_per_atom": 1.9, "centre_eV": -4.44, "lower_mark_eV": -6.0, "upper_mark_eV": -1.4}, "Tl 6p": {"electrons_per_atom": 0.8, "centre_eV": null, "lower_mark_eV": null, "upper_mark_eV": -1.5}, "V 3d": {"electrons_per_atom": 3.7, "centre_eV": -2.65, "lower_mark_eV": -6.3, "upper_mark_eV": -0.6}, "P 3p": {"electrons_per_atom": 2.8, "centre_eV": null, "lower_mark_eV": null, "upper_mark_eV": -4.6}, "S 3p": {"electrons_per_atom": 4.5, "centre_eV": -3.11, "lower_mark_eV": -6.2, "upper_mark_eV": -1.2}}, "shares_within_0.3_eV_of_the_valence_band_top_percent": {"V 3d": 60, "S 3p": 38, "P 3p": 1, "the rest": 1}, "shares_within_0.3_eV_of_the_conduction_band_bottom_percent": {"V 3d": 77, "S 3p": 18, "P 3p": 1, "Tl 6p": 1, "the rest": 3}, "shares_of_the_highest_filled_state_percent": {"V 3d": 52, "S 3p": 47, "the rest": 1}, "shares_of_the_lowest_empty_state_percent": {"V 3d": 82, "S 3p": 13, "P 3p": 1, "Tl 6p": 1, "the rest": 3}, "other_spins_edge_below_the_valence_band_top_eV": 0.72, "other_spins_edge_above_the_conduction_band_bottom_eV": 0.72, "top_and_bottom_have_opposite_spins": false}, "structure": {"cell": {"a": 17.8, "b": 6.884, "c": 6.534, "beta": 100.65}, "sites": [["Tl", "4i", 0.2186, 0, 0.2217], ["V", "4g", 0, 0.2121, 0], ["P", "4i", 0.368, 0, 0.778], ["S", "4i", 0.065, 0, 0.842], ["S", "4i", 0.2545, 0, 0.7185], ["S", "4i", 0.4179, 0, 0.0906], ["S", "8j", 0.0833, 0.2602, 0.3316]], "relaxed_in": "r²SCAN", "starting_structure": "a guess, made by putting other elements into another crystal's structure, and relaxing or resizing it with learned potentials"}, "ground_state": {"method": "r²SCAN", "program": "our DFT code", "energy_above_hull_meV_per_atom": 0, "magnetic_order": "ferromagnetic", "kind_of_order_is_decided_in_this_method": false}, "notes_on_the_results": {"notes": ["Part of Tl 6p lies far down, among the s bands, which pull its lower mark down to −14.2 eV, and can pull its centre too, which comes out at −4.50 eV, so neither is given as a value.", "Part of P 3p lies far down, among the s bands, which pull its lower mark down to −13.6 eV, and can pull its centre too, which comes out at −8.44 eV, so neither is given as a value.", "The remaining notes are on the crystal's structure and ground state.", "The magnetic order is undecided, since the lowest states are too close to rank with confidence.", "Calculated moments can open a gap as narrow as this crystal's in one that is really a metal, as r²SCAN's do in TaSe₂, though a real gap may also be wider."]}, "run_times": {"this_property": ["Our DFT code, r²SCAN single point with density of states (16 atoms, 5×5×5 k-mesh, 9×9×9 k-mesh for the density of states, spin-polarised): 5.0 min on 16 vCPUs (Intel Xeon)."]}}